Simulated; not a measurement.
{"formula": "Ba3WO5Br2", "space_group": "Cmcm", "property": "band gap", "method": {"name": "HSE06, without phonons or spin–orbit coupling, but for the values that name the coupling", "program": "dft"}, "notes": ["The change that spin–orbit coupling makes to the gap is from HSE06 made self-consistent with it.", "Coordinates of k are in the reciprocal axes of the conventional cell."], "structure": {"cell": {"a": 5.909, "b": 14.09, "c": 11.705}, "sites": [["Ba", "4c", 0, 0.1052, 0.25], ["Ba", "8f", 0, 0.3448, 0.0374], ["W", "4c", 0, 0.7611, 0.25], ["O", "4c", 0, 0.8843, 0.25], ["O", "16h", 0.2203, 0.2739, 0.6383], ["Br", "4a", 0, 0, 0], ["Br", "4c", 0, 0.507, 0.25]], "relaxed_in": "r²SCAN", "starting_structure": "a guess, made by putting other elements into another crystal's structure, and relaxing or resizing it with learned potentials"}, "values": {"band_gap_eV": 5.17, "gap_type": "direct", "valence_top_at": "Γ", "conduction_bottom_at": "Γ", "least_direct_gap_eV": 5.17, "band_gap_with_spin_orbit_eV": 5.15, "least_direct_gap_with_spin_orbit_eV": 5.15}, "ground_state": {"method": "r²SCAN", "program": "dft", "energy_above_hull_meV_per_atom": 0, "band_gap_eV": 4.09, "band_gap_with_spin_orbit_eV": 4.07, "magnetic_order": "none"}, "notes_on_the_results": {"notes": ["The conduction bands are as low at a point near k = (0, 0.5, 0), to within 0.01 eV."], "on_the_method": {"known_error": "In our tests on 35 oxides of early transition metals to which it gave over 4 eV, HSE06's gap was always wider than the measured one, mostly an edge of absorption, by 1.0 eV on average."}}, "run_times": {"this_property": ["HSE06 single point with band energies, 2 runs (22 atoms, 12 k-points): 23 s (bands at 1 k-point) and 28 s (bands at 4 k-points) on 16 vCPUs (Intel Xeon).", "HSE06+SOC single point with band energies (22 atoms, 12 k-points, bands at 1 k-point): 69 s on 32 vCPUs (Intel Xeon).", "Together these used 50 vCPU-minutes."]}}